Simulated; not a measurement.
{"formula": "GdCdSbO", "space_group": "P4/nmm", "property": "effective masses", "method": {"name": "r²SCAN without spin–orbit coupling or phonons, as the bare bands' conductivity masses, averaged over each edge's carriers at 300 K", "program": "The DFT code and BoltzTraP2 26.3.1", "known_error": "We have no test on magnets, whose masses depend strongly on the functional."}, "notes": ["A carrier's mass is the harmonic mean over directions.", "The distance to the next band is the least at one k-point, among the states within 0.1 eV of the edge.", "Spin–orbit coupling on its heavy atoms can change the masses markedly.", "The moments are held in their order, which a real crystal may have lost at 300 K. Another order, even of nearly the same energy, can halve or double a heavy mass.", "Coordinates of k are in the reciprocal axes of the conventional cell.", "The remaining notes are on the crystal's structure and ground state.", "With spin–orbit coupling a gap in r²SCAN is usually too narrow, so it needn't be nearer the real one than the gap without.", "r²SCAN can choose the wrong magnetic order, or give one to a crystal that really has none."], "caution": "The crystal's structure or ground state is in some doubt; see the notes after the results.", "values": {"electron_mass_mₑ": 1.0, "electron_masses_by_direction_mₑ": {"in the ab plane": 1.4, "along c": 0.69}, "electron_density_of_states_mass_mₑ": 1.9, "effective_density_of_conduction_states_at_300_K_per_cm3": 6.4e+19, "conduction_bottom_at": "near k = (0.48, 0.44, 0)", "distance_to_the_next_conduction_band_of_its_spin_eV": 0.0, "hole_mass_mₑ": 0.37, "hole_masses_by_direction_mₑ": {"in the ab plane": 0.26, "along c": 2.0}, "hole_density_of_states_mass_mₑ": 2.7, "effective_density_of_valence_states_at_300_K_per_cm3": 1.1e+20, "valence_top_at": "near k = (0.23, 0, 0)", "distance_to_the_next_valence_band_of_its_spin_eV": 0.0}, "structure": {"origin_choice": 2, "cell": {"a": 4.219, "c": 9.698}, "sites": [["Gd", "2c", 0.25, 0.25, 0.3959], ["Cd", "2a", 0.75, 0.25, 0], ["Sb", "2c", 0.25, 0.25, 0.7948], ["O", "2b", 0.75, 0.25, 0.5]], "relaxed_in": "r²SCAN", "starting_structure": "a guess, made by putting other elements into a structure that a learned potential had relaxed, and scaling its cell"}, "ground_state": {"method": "r²SCAN", "program": "dft", "energy_above_hull_meV_per_atom": 53, "magnetic_order": "antiferromagnetic"}, "notes_on_the_results": {"notes": ["The remaining notes are on the crystal's structure and ground state.", "Without spin–orbit coupling, a narrow gap in r²SCAN of a compound of Sb, Te, Hg or Tl can be too wide as well as too narrow."]}, "run_times": {"this_property": ["r²SCAN single point with band energies, 2 runs (8 atoms, 256 k-points, spin-polarised): 30 s (bands at 2 k-points) and 61 s (bands at 40 k-points) on 4 vCPUs.", "r²SCAN single point with band energies, 5 runs (8 atoms, 256 k-points, spin-polarised): from 28 s to 58 s (both of those: bands at 320 k-points) on 16 vCPUs (Intel Xeon), summing to 3.4 min.", "BoltzTraP2, band interpolation and Boltzmann transport (8 atoms, 12 bands, 689 irreducible k-points): 20 s on 4 vCPUs (AMD EPYC).", "Together these used 62 vCPU-minutes."]}}